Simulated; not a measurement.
{"formula": "Fr2PdBr5", "space_group": "P4/mmm", "property": "Bader charges", "method": {"name": "r²SCAN+rVV10, with Bader's analysis of the density", "program": "our DFT code", "known_error": "In our tests on over 100 crystals, our DFT code's and VASP's mean charges of an element differed by 0.01 e in the median, and by about 0.3 e at most, in perchlorates, where our DFT code's match a calculation with all the electrons."}, "notes": ["A Bader charge is not an oxidation state: in a salt it's usually smaller, and in an alloy it also counts how the atoms share the space.", "Our own script averages the atoms' charges, and gives any maximum of the density on a bond between two like atoms of a non-metal or metalloid to those atoms.", "The values leave out spin–orbit coupling.", "The remaining notes are on the crystal's structure and ground state.", "Nearly all the compounds of Fr from which the hull is built are copies of like elements' compounds, so a missing competing phase is likelier than usual.", "r²SCAN+rVV10 can choose the wrong magnetic order, or give one to a crystal that really has none."], "caution": "The crystal's structure or ground state is in some doubt; see the notes after the results.", "values": {"mean_charges_e": {"Fr": 0.86, "Pd": 0.64, "Br": -0.47}, "mean_basin_volumes_Å3": {"Fr": 41.7, "Pd": 15.2, "Br": 35.7}}, "structure": {"cell": {"a": 7.515, "c": 5.362}, "sites": [["Fr", "2e", 0, 0.5, 0.5], ["Pd", "1a", 0, 0, 0], ["Br", "1b", 0, 0, 0.5], ["Br", "4j", 0.2345, 0.2345, 0]], "relaxed_in": "r²SCAN+rVV10", "starting_structure": "a guess, made by putting other elements into another crystal's structure, with its cell estimated from like compounds, by learned potentials and a fit to DFT's volumes"}, "ground_state": {"method": "r²SCAN+rVV10", "program": "our DFT code", "energy_above_hull_meV_per_atom": 0, "magnetic_order": "antiferromagnetic"}, "notes_on_the_results": {"notes": ["The basins leave out 9% of the cell, where the density is under 0.001 electrons per bohr³.", "The remaining notes are on the crystal's structure and ground state.", "In r²SCAN+rVV10, a gap as narrow as this crystal's is often half the real one, or less."]}, "run_times": {"this_property": ["Our DFT code, r²SCAN+rVV10 single point with Bader charges (16 atoms, 192 k-points, spin-polarised): 39 s on 16 vCPUs (AMD EPYC)."]}}